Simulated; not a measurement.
{"material": "amorphous Ge₁₄As₁₀S₄₆.₄Te₂₉.₆", "family": "chalcogenide glasses", "design": {"Ge": 14, "As": 10, "Sb": 0, "Si": 0, "Ga": 0, "chalcogens": {"S": 61, "Te": 39}}, "nominal_atomic_percent": {"Ge": 14, "As": 10, "S": 46.36, "Te": 29.64}, "method": "One small cell of this glass, which a learned potential quenched from the melt. r²SCAN-D3 in the DFT code relaxed the atoms without spin, in a cell whose volume the potential had set, and HSE06 was run on the result. A gap lies between a cell's highest filled and lowest empty levels at Γ. The gap without tail states leaves about four orbitals per hundred atoms out of each band. The formation energy is from the elements' crystals, with no correction. The quench is many orders of magnitude faster than any real melt's, and the glass has no hydrogen or pores, so a deposited film may be denser or lighter. This composition may crystallise or unmix when it is really melted. In tests r²SCAN-D3 lowered the potential's resting cells by 20 to 75 meV/atom, so the potential's structures are approximate.", "check_against_measurements": "None of these values has been checked against measurements.", "atoms_in_the_cell": {"As": 8, "Ge": 12, "S": 38, "Te": 24}, "shows_crystalline_order": false, "formation_energy_ev_per_atom": -0.086, "r2scan_gap_ev": 0.398, "r2scan_gap_without_tail_states_ev": 1.396, "hse06_gap_ev": 0.598, "hse06_gap_without_tail_states_ev": 1.829, "relaxation": {"converged": true, "steps": 18, "energy_change_ev": -2.456, "largest_force_left_ev_per_angstrom": 0.048}, "structure_from_the_learned_potential": {"cubic_cell_side_angstrom": 13.608, "positions_angstrom": {"As": [[1.948, 1.338, 9.098], [5.025, 11.43, 5.306], [2.427, 6.5, 9.13], [1.551, 12.567, 11.21], [11.737, 2.546, 0.984], [12.105, 10.203, 10.558], [11.608, 12.478, 4.054], [2.552, 11.979, 7.232]], "Ge": [[5.413, 8.284, 9.431], [13.25, 6.342, 6.991], [4.857, 3.989, 3.826], [8.024, 10.079, 13.082], [1.68, 4.882, 4.745], [6.276, 8.148, 1.696], [0.114, 9.419, 13.531], [7.993, 5.673, 3.541], [2.891, 9.218, 11.466], [6.772, 6.705, 12.167], [11.158, 9.181, 7.266], [11.113, 11.223, 12.634]], "S": [[0.92, 6.932, 5.232], [2.353, 9.625, 13.591], [13.079, 8.238, 1.718], [6.416, 10.272, 1.003], [4.673, 1.761, 4.063], [8.256, 5.143, 12.825], [2.669, 4.017, 6.532], [9.516, 13.215, 4.233], [8.334, 7.487, 2.227], [3.342, 0.05, 10.345], [9.539, 2.09, 1.415], [5.87, 6.198, 10.168], [4.8, 11.785, 7.521], [13.154, 10.165, 7.015], [12.022, 1.35, 12.749], [9.986, 9.979, 0.513], [2.783, 11.334, 5.059], [13.034, 11.545, 0.139], [5.196, 7.011, 0.088], [11.154, 10.292, 3.826], [6.552, 4.352, 2.422], [7.418, 6.192, 5.581], [11.143, 7.015, 6.695], [10.336, 9.44, 9.367], [10.044, 4.832, 3.67], [2.509, 7.02, 11.33], [8.185, 8.351, 11.681], [2.973, 4.828, 2.915], [2.45, 0.615, 6.942], [3.57, 8.188, 8.134], [0.533, 0.197, 1.918], [4.765, 8.045, 3.297], [0.354, 7.381, 8.816], [0.204, 0.002, 9.705], [1.678, 10.533, 10.099], [12.686, 8.398, 11.793], [7.767, 11.873, 11.766], [5.032, 9.76, 11.088]], "Te": [[6.838, 0.494, 9.658], [12.177, 4.014, 10.122], [5.909, 8.888, 5.409], [9.674, 2.664, 9.793], [9.736, 13.354, 12.248], [8.461, 12.821, 7.805], [4.956, 5.109, 6.193], [7.299, 3.052, 12.168], [6.538, 1.264, 5.55], [3.87, 2.023, 0.558], [4.47, 3.609, 12.026], [11.555, 5.045, 13.544], [1.281, 1.22, 3.858], [9.429, 10.087, 5.55], [0.252, 6.043, 1.088], [10.14, 1.449, 7.335], [7.351, 9.244, 7.993], [12.927, 3.763, 7.436], [5.778, 2.461, 7.94], [12.425, 12.461, 6.648], [9.677, 2.266, 3.826], [1.171, 1.851, 13.367], [13.18, 3.416, 4.126], [1.469, 3.785, 11.3]]}}, "structure_relaxed_by_dft": {"cubic_cell_side_angstrom": 13.608, "positions_angstrom": {"As": [[1.871, 1.322, 9.288], [5.04, 11.85, 5.604], [2.607, 6.392, 9.214], [1.648, 12.46, 11.316], [11.541, 2.797, 0.981], [12.186, 10.324, 10.642], [11.842, 12.482, 4.302], [2.268, 12.136, 7.103]], "Ge": [[5.47, 8.36, 9.288], [13.258, 6.215, 7.035], [4.782, 4.024, 3.957], [8.109, 9.952, 13.064], [1.615, 4.912, 4.757], [6.113, 8.118, 1.535], [0.331, 9.311, 13.496], [7.786, 5.865, 3.548], [3.024, 9.321, 11.335], [6.788, 6.623, 12.015], [11.213, 9.113, 7.404], [11.181, 11.107, 12.785]], "S": [[0.859, 6.951, 5.287], [2.546, 9.805, 13.444], [0.075, 7.86, 1.569], [6.381, 10.206, 0.816], [4.419, 1.799, 4.201], [7.996, 4.84, 12.657], [2.583, 3.988, 6.532], [9.833, 13.427, 4.649], [8.183, 7.492, 2.111], [3.361, 0.132, 10.505], [9.368, 2.378, 1.405], [5.931, 6.24, 9.972], [4.47, 11.643, 7.71], [13.224, 9.975, 7.009], [12.034, 1.472, 12.892], [10.02, 9.808, 0.566], [2.926, 12.1, 4.891], [13.093, 11.327, 0.341], [5.193, 6.857, 13.544], [11.292, 10.329, 3.938], [6.466, 4.348, 2.563], [7.082, 6.639, 5.547], [11.169, 6.917, 7.005], [10.44, 9.496, 9.509], [9.799, 5.083, 3.963], [2.623, 7.144, 11.338], [8.263, 8.211, 11.661], [2.932, 4.799, 2.958], [2.39, 0.782, 7.154], [3.562, 8.173, 8.125], [0.516, 0.294, 2.039], [4.64, 8.061, 3.144], [0.428, 7.012, 8.949], [0.192, 13.498, 9.898], [1.823, 10.607, 9.967], [12.909, 8.434, 11.734], [8.136, 11.659, 11.663], [5.172, 9.77, 10.998]], "Te": [[6.851, 0.258, 9.544], [11.948, 4.303, 10.023], [5.987, 8.873, 5.138], [10.16, 2.192, 9.936], [9.813, 13.272, 12.59], [8.457, 12.7, 7.604], [4.789, 5.156, 6.268], [7.578, 2.985, 11.14], [6.263, 0.985, 5.539], [3.956, 1.954, 0.492], [4.068, 3.573, 11.926], [11.319, 5.26, 13.514], [0.989, 1.385, 4.095], [9.549, 9.806, 5.503], [0.354, 5.693, 0.444], [10.105, 1.326, 6.942], [7.292, 9.476, 7.862], [12.662, 3.669, 7.273], [6.011, 2.427, 7.973], [12.513, 12.283, 6.892], [9.61, 2.618, 3.808], [1.098, 1.758, 0.104], [13.032, 3.661, 4.121], [1.339, 3.837, 11.319]]}}, "run_times": ["a learned potential's quench at 0.5 K/ps in LAMMPS, 4 melts to a run, 4 runs (399 to 401 atoms): 5,087 to 6,364 s each on 4 vCPUs (AMD EPYC).", "a learned potential's quench of 6 small cells in LAMMPS (80 atoms): 367 s on 4 vCPUs (AMD EPYC).", "r²SCAN-D3 relaxation, 6 runs (78 to 82 atoms): 122 to 375 s each on 16 vCPUs (AMD EPYC).", "r²SCAN-D3 single point, 6 runs (78 to 82 atoms): 7 to 15 s each on 16 vCPUs (AMD EPYC, Intel Xeon).", "HSE06 single point, 6 runs (78 to 82 atoms): 32 to 45 s each on 16 vCPUs (AMD EPYC, Intel Xeon)."]}